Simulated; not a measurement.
{"title": "Diffusion of Nb through W₂C, as an interstitial", "series": ["Guests in W₂C, between the sites", "Nb in conducting carbides, between the sites"], "method": "Plane-wave PAW DFT in our DFT code, in a neutral periodic cell of the ideal crystal, of fixed size, at 0 K, with no zero-point energy or spin–orbit coupling. The learned potential PET-OMat-S 1.0 proposed starting structures, and gives none of the values. r²SCAN relaxed them with quicker settings: a 2×2×2 k-mesh, a smearing of 0.2 eV, coarser grids, larger cores for a host's late metals, and plane waves that fade out around 390 eV. r²SCAN's energies are single points at those structures, on a 6×6×6 mesh (interpolated from a coarser one) with that cutoff at 390 eV and a search for lower electronic and magnetic states, and are extrapolated from a smearing of 0.1 eV to none. PBEsol, RPBE and optB86b-vdW gave single points on the coarse mesh, with spin only where r²SCAN has moments and with those structures stretched to each one's own lattice, and take r²SCAN's correction for the mesh.", "search": "The potential found 29 forms and tried 105 paths between them. r²SCAN then made 29 relaxations, screened the saddles that could matter by single points, and made 23 climbing-image elastic bands, from bent starts. No saddle's vibrations were calculated. The search lets the guest push out a host atom that stays near, but adds no other defect to the ideal crystal. This is diffusion through the perfect lattice, while in a real film grain boundaries are often much faster.", "definitions": "The migration barrier is the highest saddle of the lowest path found on which the guest can travel without end, over the defect's lowest form. The highest saddle over the guest's own element is the solution energy plus the barrier. The guest comes from body-centred cubic Nb. The host's formation energy takes its carbon from diamond. A relaxation volume is by how much the defect would swell the crystal at a fixed shape (which the bulk modulus also assumes), and directions are on the conventional cell's three axes.", "known_errors": "Interstitials' barriers in compounds haven't been checked against measurements. In tests, a final mesh 1.6 times as dense moved 9 barriers by 0.01 eV on average (0.4% of their size, and 0.03 eV at most), and 21 vacancies' formation energies by 0.03 eV on average (1.4% of their size, and 0.13 eV at most). Cells of twice the size moved 14 barriers by 0.09 eV on average (3.0% of their size, and 0.39 eV at most), and 12 vacancies' formation energies by 0.07 eV on average (2.3% of their size, and 0.29 eV at most). VASP in our DFT code's place moved 7 barriers by 0.01 eV on average (0.3% of their size, and 0.02 eV at most), and 4 vacancies' formation energies by 0.01 eV on average (0.3% of their size, and 0.02 eV at most). The search can miss a lower path or form. Of 53 routes that a test searched again, twice as hard and with other potentials, 4 ended with a saddle or a resting form over 0.1 eV lower, and 2 with one that much higher, by up to 23% of the barrier. ", "host": {"name": "W₂C", "structure": "ε-Fe₂N type, a hexagonal metal with half its octahedral holes filled", "space_group": "P-31m (162)", "r²SCAN lattice constants, Å": [5.226, 5.226, 4.745], "r²SCAN bulk modulus, GPa": 352, "supercell": "108 sites, at least 11.48 Å from their images", "formation energy, eV per atom": {"r²SCAN": -0.03, "PBEsol": -0.08, "RPBE": -0.05, "optB86b-vdW": -0.07}, "r²SCAN mean Bader charges, e": {"W": 0.89, "C": -1.78}, "r²SCAN chemical potentials, in eV from the pure elements'": {"W-rich": {"W": 0.0, "C": -0.08}, "C-rich": {"W": -0.04, "C": 0.0}}}, "values": {"migration barrier, eV": {"r²SCAN": 1.67, "PBEsol": 1.68, "RPBE": 1.58, "optB86b-vdW": 1.61}, "solution energy, eV": {"r²SCAN": 5.3, "PBEsol": 5.4, "RPBE": 5.33, "optB86b-vdW": 5.17}, "highest saddle over the guest's own element, eV": {"r²SCAN": 6.97, "PBEsol": 7.08, "RPBE": 6.91, "optB86b-vdW": 6.77}, "directions": "That barrier is for travel along [0 0 1] or any equivalent.", "migration barrier in all three dimensions, eV": {"r²SCAN": 1.78, "PBEsol": 1.69, "RPBE": 1.6, "optB86b-vdW": 1.64}, "with the guest never resting on a host atom's site": {"lowest such form over the lowest of all, eV": {"r²SCAN": 0.59, "PBEsol": 0.49, "RPBE": 0.53, "optB86b-vdW": 0.51}, "migration barrier from that form, eV": {"r²SCAN": 1.18, "PBEsol": 1.2, "RPBE": 1.07, "optB86b-vdW": 1.13}}, "agreement": "r²SCAN, PBEsol, RPBE and optB86b-vdW put the migration barrier from 1.58 to 1.68 eV, a spread of 6% of r²SCAN's value."}, "rates": {"about": "Each is log₁₀ of a rate in s⁻¹, as ν exp(−E/kT) with that functional's energy. ν is 3.8 THz, the frequency in a sine-shaped well of the limiting hop's r²SCAN height, length and mass. That leaves out the entropy and the number of equivalent hops, which can add two or more decades, and an error of 0.1 eV is 0.75 decades at 400 °C.", "one interstitial's passages over the highest saddle": {"100 °C": {"r²SCAN": -10.0, "PBEsol": -10.1, "RPBE": -8.8, "optB86b-vdW": -9.1}, "400 °C": {"r²SCAN": 0.1, "PBEsol": 0.0, "RPBE": 0.7, "optB86b-vdW": 0.5}, "800 °C": {"r²SCAN": 4.7, "PBEsol": 4.7, "RPBE": 5.1, "optB86b-vdW": 5.0}}}, "the lowest form, in r²SCAN": {"form": "The guest is on a site of W, 0.04 Å from its centre. Empty or shared site: W (4.3 Å from the guest). An atom of W (2.8 Å from the guest) lies off the sites, 2.17 Å from an atom of C. An atom of W (5.1 Å from the guest) lies off the sites, 2.26 Å from an atom of C.", "guest's nearest atoms' distances, Å": {"C": [2.15, 2.15, 2.16], "W": [2.75]}, "guest's Bader charge, e": 1.36, "guest's Bader volume, Å³": 12.2, "guest's moment, μB": 0.0, "relaxation volume, Å³": 18.9, "atoms around the guest (x y z from it, Å)": "C -1.76 -0.02 1.24; C 0.90 1.51 1.24; C 0.95 -1.64 -1.03; W 1.23 -2.13 1.24; W -0.86 1.50 -2.33; W -0.79 -1.54 -2.37; W 1.73 -0.09 -2.37; W -0.88 1.53 2.41; W -2.62 1.49 0.05; W 0.02 3.02 0.05; W -2.70 -1.52 0.06; W 2.67 1.58 0.06; W -1.06 -1.50 2.51; W 1.83 0.17 2.51; W -0.41 -3.21 -0.25; W 2.98 -1.25 -0.25"}, "the highest saddle, in r²SCAN": {"on a hop in which": "the guest moves 1.31 Å and an atom of W moves 1.15 Å", "guest's nearest atoms' distances, Å": {"C": [2.23, 2.24, 2.76], "W": [2.49, 2.49, 2.55, 2.63, 2.64]}, "guest's Bader charge, e": 0.82, "guest's Bader volume, Å³": 12.8, "guest's moment, μB": 0.0, "relaxation volume, Å³": 20.6, "atoms around the guest (x y z from it, Å)": "C 0.35 -0.69 2.10; C -2.08 0.84 -0.14; W -1.30 0.89 1.93; W -1.60 -0.52 -1.83; W 1.64 0.91 -1.72; W 2.37 -0.68 0.91; W -0.37 -2.41 1.00; C 0.43 -0.65 -2.65; W 1.34 -2.15 -1.48; W -1.27 2.32 -1.49; C 0.37 2.29 2.08; W -3.05 -0.86 0.73; C 3.15 0.84 -0.29; W 2.16 2.32 0.84"}, "path": {"about": "Energies here are r²SCAN's with the quicker settings, over form A, which is the lowest with the final ones. These hops can be repeated without end, and each round advances the guest by 4.75 Å along [0 0 1] on average.", "forms": {"A": {"energy, eV": 0.0, "form": "The guest is on a site of W, 0.04 Å from its centre. Empty or shared site: W (4.3 Å from the guest). An atom of W (2.8 Å from the guest) lies off the sites, 2.17 Å from an atom of C. An atom of W (5.1 Å from the guest) lies off the sites, 2.26 Å from an atom of C."}, "B": {"energy, eV": 0.22, "form": "The guest is on a site of W, 0.19 Å from its centre. Empty or shared site: W (3.2 Å from the guest). An atom of W (2.7 Å from the guest) lies off the sites, 2.21 Å from an atom of C. An atom of W (3.7 Å from the guest) lies off the sites, 2.24 Å from an atom of C."}, "C": {"energy, eV": 0.49, "form": "The guest is on a site of W, 0.52 Å from its centre. Empty or shared site: W (3.4 Å from the guest). An atom of W (2.5 Å from the guest) lies off the sites, 2.18 Å from an atom of C. An atom of W (4.0 Å from the guest) lies off the sites, 2.25 Å from an atom of C."}, "D": {"energy, eV": 1.29, "form": "The guest lies off the sites, 1.7 Å from the nearest. Empty or shared sites: W (1.7 Å from the guest), W (1.7 Å from the guest). An atom of W (2.4 Å from the guest) lies off the sites, 2.04 Å from an atom of C. An atom of W (2.4 Å from the guest) lies off the sites, 2.04 Å from an atom of C."}, "E": {"energy, eV": 0.63, "form": "The guest is on a site of W, 0.08 Å from its centre. Empty or shared sites: W (3.0 Å from the guest), W (4.8 Å from the guest). An atom of W (2.7 Å from the guest) lies off the sites, 2.04 Å from an atom of C. An atom of W (3.9 Å from the guest) lies off the sites, 2.29 Å from an atom of C. An atom of W (5.4 Å from the guest) lies off the sites, 2.04 Å from an atom of C."}, "F": {"energy, eV": 0.57, "form": "The guest is on a site of W, 0.03 Å from its centre. Empty or shared sites: W (2.9 Å from the guest), W (5.6 Å from the guest). An atom of W (2.9 Å from the guest) lies off the sites, 2.04 Å from an atom of C. An atom of W (4.0 Å from the guest) lies off the sites, 2.28 Å from an atom of C. An atom of W (6.2 Å from the guest) lies off the sites, 2.04 Å from an atom of C."}, "G": {"energy, eV": 0.12, "form": "The guest is on a site of W, 0.06 Å from its centre. Empty or shared site: W (2.9 Å from the guest). An atom of W (3.0 Å from the guest) lies off the sites, 2.17 Å from an atom of C. An atom of W (3.1 Å from the guest) lies off the sites, 2.24 Å from an atom of C."}, "H": {"energy, eV": 0.82, "form": "The guest is on a site of W, 0.32 Å from its centre. Empty or shared sites: W (3.2 Å from the guest), W (3.3 Å from the guest). An atom of W (2.6 Å from the guest) lies off the sites, 2.31 Å from an atom of C. An atom of W (3.6 Å from the guest) lies off the sites, 2.04 Å from an atom of C. An atom of W (3.9 Å from the guest) lies off the sites, 2.04 Å from an atom of C."}, "I": {"energy, eV": 0.6, "form": "The guest is on a site of W, 0.05 Å from its centre. Empty or shared sites: W (3.1 Å from the guest), W (4.3 Å from the guest). An atom of W (2.7 Å from the guest) lies off the sites, 2.27 Å from an atom of C. An atom of W (3.7 Å from the guest) lies off the sites, 2.04 Å from an atom of C. An atom of W (5.0 Å from the guest) lies off the sites, 2.04 Å from an atom of C."}, "J": {"energy, eV": 1.08, "form": "The guest lies off the sites, 0.75 Å from the nearest. Empty or shared sites: W (0.8 Å from the guest), W (3.4 Å from the guest). An atom of W (2.4 Å from the guest) lies off the sites, 2.27 Å from an atom of C. An atom of W (3.9 Å from the guest) lies off the sites, 2.03 Å from an atom of C."}, "K": {"energy, eV": 0.69, "form": "The guest lies off the sites, 1.6 Å from the nearest. Empty or shared site: W (1.6 Å from the guest). An atom of W (2.4 Å from the guest) lies off the sites, 2.26 Å from an atom of C."}}, "hops": [{"from": "A", "to": "B", "in which": "an atom of W moves 0.65 Å", "top, eV": 0.3}, {"from": "B", "to": "C", "in which": "an atom of W moves 0.69 Å", "top, eV": 0.61}, {"from": "C", "to": "D", "in which": "the guest moves 1.31 Å and an atom of W moves 1.15 Å", "top, eV": 1.68}, {"from": "D", "to": "C", "in which": "the guest moves 1.31 Å and an atom of W moves 1.15 Å", "top, eV": 1.68}, {"from": "C", "to": "B", "in which": "an atom of W moves 0.69 Å", "top, eV": 0.61}, {"from": "B", "to": "A", "in which": "an atom of W moves 0.65 Å", "top, eV": 0.3}, {"from": "A", "to": "E", "in which": "an atom of W moves 1.77 Å and an atom of W moves 1.63 Å", "top, eV": 1.02}, {"from": "E", "to": "F", "in which": "an atom of W moves 1.08 Å", "top, eV": 0.93}, {"from": "F", "to": "G", "in which": "an atom of W moves 1.39 Å", "top, eV": 0.96}, {"from": "G", "to": "H", "in which": "an atom of W moves 1.6 Å and an atom of W moves 1.38 Å", "top, eV": 1.07}, {"from": "H", "to": "I", "in which": "an atom of W moves 1.03 Å", "top, eV": 1.12}, {"from": "I", "to": "J", "in which": "an atom of W moves 1.1 Å", "top, eV": 1.22}, {"from": "J", "to": "K", "in which": "an atom of W moves 1.48 Å", "top, eV": 1.41}, {"from": "K", "to": "J", "in which": "an atom of W moves 1.73 Å and the guest moves 1.44 Å", "top, eV": 1.41}, {"from": "J", "to": "I", "in which": "an atom of W moves 1.1 Å", "top, eV": 1.22}, {"from": "I", "to": "H", "in which": "an atom of W moves 1.03 Å", "top, eV": 1.12}, {"from": "H", "to": "G", "in which": "an atom of W moves 1.6 Å and an atom of W moves 1.38 Å", "top, eV": 1.07}, {"from": "G", "to": "F", "in which": "an atom of W moves 1.39 Å", "top, eV": 0.96}, {"from": "F", "to": "E", "in which": "an atom of W moves 1.08 Å", "top, eV": 0.93}, {"from": "E", "to": "A", "in which": "an atom of W moves 1.77 Å and an atom of W moves 1.63 Å", "top, eV": 1.02}]}, "run_times": ["r²SCAN relaxation of the perfect supercell, in our DFT code (108 atoms): 67 s on 16 vCPUs (AMD EPYC).", "r²SCAN single points at the full cutoff, on the fine mesh with a search for lower electronic states, and on the coarse mesh, in our DFT code (108 atoms): 390 s on 32 vCPUs (AMD EPYC).", "single points in PBEsol, RPBE, optB86b-vdW, in our DFT code (108 atoms): 149 s on 8 vCPUs (AMD EPYC).", "relaxations of a reference crystal or molecule in each functional, in our DFT code, 8 runs (1 to 9 atoms): 4 to 70 s each on 8 vCPUs (AMD EPYC).", "a search for forms and paths with the learned potential PET-OMat-S 1.0, which only proposes structures, 2 runs (109 atoms): 1,039 to 2,036 s each on 8 vCPUs (AMD EPYC, Intel Xeon).", "a stretch of the search for the lowest path, which is many r²SCAN relaxations and elastic bands, in our DFT code (109 atoms): 570 s on one H100.", "r²SCAN single points at the full cutoff, on the fine mesh with a search for lower electronic states, and on the coarse mesh, in our DFT code, 6 runs (109 atoms): 28 to 30 s each on one H100.", "single points in PBEsol, RPBE, optB86b-vdW, in our DFT code (109 atoms): 29 s on one H100."]}